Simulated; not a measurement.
{"series": "Adsorption of Ti(OiPr)4 on the bare nonpolar faces of hexagonal semiconductors", "what_changes": "the compound", "about": "These values are gathered from the members' own records, and the series may have further members that aren't given here. A pair of members is compared in the methods that have both. The methods disagree on it if two put it in opposite orders, each by more than any stated margin, and it's otherwise too close to tell if one is within that margin. Signs are counted likewise. A percentage is null where the mean size is within the margin. Agreement between methods doesn't show that they're right.", "quantities": [{"quantity": "adsorption energy, in eV", "methods_and_checks": ["Plane-wave PAW DFT, with one adsorbate in a periodic slab's cell. A learned potential proposed the poses, r²SCAN+rVV10 relaxed the best, and the other functionals took its lowest structure, which they relaxed again on metals and left as it was elsewhere, so another form may be lower in them. Each value is for the lowest structure found in which the adsorbate stays whole, counted from the clean slab and the free adsorbate, and is negative for binding. A member that reacted in every start, or in effect in its lowest structure, is missing. Reactions weren't searched for and no barrier was calculated, so a member with no remark on a lower product may be only metastable too. Members can also differ in their cell, as each one's coverage shows, and unlike surfaces in their slab's thickness and in how fully they're ended."], "members": [{"member": "bare AlN(10-10)", "note": "0.6 per nm²; Ti bonded to the surface's N at 1.96 Å; its class is unchecked against measurements", "r²SCAN+rVV10": -5.54, "rev-vdW-DF2": -4.96, "RPBE-D3": -5.01, "HSE06-D3": -5.93, "ωB97M-V": -5.81}, {"member": "bare GaN(10-10)", "note": "0.6 per nm²; Ti bonded to the surface's N at 2.00 Å; its class is unchecked against measurements", "r²SCAN+rVV10": -4.3, "rev-vdW-DF2": -3.65, "RPBE-D3": -3.68, "HSE06-D3": -4.57, "ωB97M-V": -4.57}, {"member": "bare wurtzite ZnO(10-10)", "note": "0.5 per nm²; Ti bonded to the surface's O at 1.93 Å; its class is unchecked against measurements", "r²SCAN+rVV10": -3.71, "rev-vdW-DF2": -3.0, "RPBE-D3": -3.31, "HSE06-D3": -3.71, "ωB97M-V": -3.77}], "agreement": {"margin": 0.05, "all methods": {"on_each_member's_sign": {"agree": 3, "disagree": 0}, "on_each_pair's_order": {"agree": 3, "disagree": 0}}, "rev-vdW-DF2 against r²SCAN+rVV10": {"on_each_member's_sign": {"agree": 3, "disagree": 0}, "on_each_pair's_order": {"agree": 3, "disagree": 0}, "mean_difference": 0.647, "mean_absolute_difference_as_percent_of_the_mean_size": 14.3, "mean_absolute_difference_in_changes_between_members_as_percent_of_their_mean_size": 7.1}, "RPBE-D3 against r²SCAN+rVV10": {"on_each_member's_sign": {"agree": 3, "disagree": 0}, "on_each_pair's_order": {"agree": 3, "disagree": 0}, "mean_difference": 0.517, "mean_absolute_difference_as_percent_of_the_mean_size": 11.4, "mean_absolute_difference_in_changes_between_members_as_percent_of_their_mean_size": 12.0}, "HSE06-D3 against r²SCAN+rVV10": {"on_each_member's_sign": {"agree": 3, "disagree": 0}, "on_each_pair's_order": {"agree": 3, "disagree": 0}, "mean_difference": -0.22, "mean_absolute_difference_as_percent_of_the_mean_size": 4.9, "mean_absolute_difference_in_changes_between_members_as_percent_of_their_mean_size": 21.3}, "ωB97M-V against r²SCAN+rVV10": {"on_each_member's_sign": {"agree": 3, "disagree": 0}, "on_each_pair's_order": {"agree": 3, "disagree": 0}, "mean_difference": -0.2, "mean_absolute_difference_as_percent_of_the_mean_size": 4.4, "mean_absolute_difference_in_changes_between_members_as_percent_of_their_mean_size": 11.5}}}]}